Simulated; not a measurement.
{"formula": "RbTlS5", "space_group": "Cm", "property": "orbital make-up of the electronic states", "method": {"name": "r²SCAN+rVV10, with Löwdin's projections of the states", "program": "our DFT code", "known_error": "In our tests on 61 crystals, our DFT code and VASP agreed within 0.05 eV on a centre and 1 point on a share nine times in ten, but another choice of orbitals often changes a share by 10 to 60% of itself, and typically moves a centre by 0.1 eV, or by 0.3 for an early metal's d and 0.7 for a metal's p."}, "notes": ["Our DFT code projects the states on free atoms' orbitals, made orthogonal by Löwdin's method, and our own script averages over energy, so counts and shares are approximate.", "A shell's centre is the mean energy of the middle 80% of its filled states, over all its element's atoms, and its marks are the means around their 10% and 90% points. Its count includes its share of the bonds, so a formally empty shell has one too.", "Energies are from the valence-band top, and states are counted down to −17 eV. A shell may have gaps between its marks, so its centre is a mean and needn't be a level. Weight in a distant band can pull a mark far out, and the centre too.", "The shares of the highest filled and the lowest empty state are means over any states that are degenerate with them. Those within 0.3 eV can differ, since a flatter band nearby can outweigh that state.", "The rest of the states lies in shells that aren't named, such as most elements' outer s, or in no orbital, as between the atoms. Most metals' empty p shells aren't projected on, so their neighbours' counts and shares take in part of that weight.", "These states are calculated without spin–orbit coupling, which would split Rb 4p and Tl 6p.", "The remaining notes are on the crystal's structure and ground state.", "The gap in r²SCAN+rVV10 is typically 20 to 30% too narrow, by our tests."], "caution": "The crystal's structure or ground state is in some doubt; see the notes after the results.", "structure": {"cell": {"a": 10.278, "b": 9.018, "c": 4.331, "beta": 109.13}, "sites": [["Rb", "2a", 0, 0, 0], ["Tl", "2a", 0.3787, 0, 0.8416], ["S", "2a", 0.6961, 0, 0.2133], ["S", "4b", -0.0029, 0.2798, 0.4858], ["S", "4b", 0.196, 0.3133, 0.4939]], "relaxed_in": "r²SCAN+rVV10", "starting_structure": "a guess, made by putting other elements into another crystal's structure, and relaxing or resizing it with learned potentials"}, "values": {"filled_shells": {"Rb 4p": {"electrons_per_atom": 6.0, "centre_eV": -10.73, "lower_mark_eV": -10.9, "upper_mark_eV": -10.5}, "Tl 6s": {"electrons_per_atom": 1.9, "centre_eV": -4.44, "lower_mark_eV": -6.5, "upper_mark_eV": -1.3}, "Tl 6p": {"electrons_per_atom": 1.0, "centre_eV": null, "lower_mark_eV": null, "upper_mark_eV": -0.3}, "S 3p": {"electrons_per_atom": 4.3, "centre_eV": -3.38, "lower_mark_eV": -8.1, "upper_mark_eV": -0.5}}, "shares_within_0.3_eV_of_the_valence_band_top_percent": {"S 3p": 85, "Tl 6p": 7, "Tl 6s": 4, "the rest": 4}, "shares_within_0.3_eV_of_the_conduction_band_bottom_percent": {"S 3p": 61, "Tl 6p": 15, "Tl 6s": 1, "the rest": 23}, "shares_of_the_highest_filled_state_percent": {"S 3p": 81, "Tl 6p": 9, "Tl 6s": 7, "the rest": 3}, "shares_of_the_lowest_empty_state_percent": {"S 3p": 58, "Tl 6p": 18, "Tl 6s": 2, "the rest": 21}}, "ground_state": {"method": "r²SCAN+rVV10", "program": "our DFT code", "energy_above_hull_meV_per_atom": 19, "magnetic_order": "none"}, "notes_on_the_results": {"notes": ["Part of Tl 6p lies far down, among the s bands, which pull its lower mark down to −11.7 eV, and can pull its centre too, which comes out at −3.40 eV, so neither is given as a value.", "The highest energy at which Rb 4p holds most of the states is −10.40 eV, and the next band begins 0.10 eV above that.", "The remaining notes are on the crystal's structure and ground state.", "The crystal's relaxation moved far from the starting structure."]}, "run_times": {"this_property": ["Our DFT code, r²SCAN+rVV10 single point with density of states (7 atoms, 96 k-points, 1,134-point k-mesh for the density of states): 29 s on 16 vCPUs (Intel Xeon)."]}}